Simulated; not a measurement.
{"material": "P2₁/c HfO₂(111) on Pnma YCuS₂(100)", "family": "junctions of semiconductors and insulators", "design": {"substrate": "YCuS2", "film": "HfO2", "fit": 1}, "method": "One abrupt interface between two stoichiometric slabs in vacuum, at 0 K, with the film strained to the substrate. Indices are on the axes of each space group's standard setting. Each crystal was relaxed beforehand in r²SCAN+rVV10 in VASP. The learned potential PET-MAD ranked its faces and endings, and with D3 chose the arrangement, and but for magnetic metals and some other magnets set the film's thinning and inner displacements and each slab's far face, which DFT holds as they are. r²SCAN+rVV10 in our DFT code (PAW, 480 eV, dipole correction) relaxed up to 6 Å on each side of the interface, and the same atoms of each slab alone, for up to three pairs of endings. The values are those of the pair with the highest work of separation less the cost of its two cuts, which is the potential's less what the bare slabs gain in DFT. Band edges are those of the unstrained bulk crystals in HSE06, plus any spin–orbit shift from r²SCAN in VASP, lined up by the atoms' potentials in each slab's middle, and followed to the interface along any field there.", "check_against_measurements": {"summary": "The valence offsets were compared with published measurements on 103 pairs, whatever face was measured, and the conduction offsets on 40, many of them derived from measured gaps. They were 0.91 and 0.93 eV off (root mean square). Half of the valence offsets were within 0.38 eV, but 19 missed by over 1 eV, and the worst by 3.9 eV. Sorted afterwards, those with a face that is said to be made neutral by a partly filled plane, or with a warning of a field, did no better than predicting no change, and those with a gap of over 6 eV were about 1.2 eV off. The work and the dipole are unchecked. About a fifth of the library was added after this comparison: most of its magnets, ordered alloys and semimetals, every crystal of over 24 atoms, and those with Pr, Nd or a noble gas.", "properties": {"valence offset": {"bar": "missed, with a mean error in a change of 0.92 eV, against a bar of 0.35 and 1.76 for predicting no change", "least_change_taken_as_resolved": "0.95 eV"}, "conduction offset": {"bar": "missed, with a mean error in a change of 0.70 eV, against a bar of 0.35 and 1.42 for predicting no change", "least_change_taken_as_resolved": "0.95 eV"}}}, "warnings": ["Nothing tests how far the two crystals would react in time, or whether this interface could be grown. Other faces, endings or oxygen contents can give very different values."], "substrate": {"formula": "YCuS2", "space_group": "Pnma", "lattice_lengths_A": [13.398, 3.93, 6.229], "face": "(100)", "cells_in_the_ending": 1, "outer_planes_before_relaxing": "S, Y at 0.9 Å, CuS at 2.2 Å", "on_the_relaxed_bare_face": "each element's outermost atom lies at a depth of 0.0 Å for S, 1.1 Å for Y and 2.1 Å for Cu", "hse06_gap_eV": 2.65, "r2scan_rvv10_gap_without_spin_orbit_coupling_eV": 1.89, "spin_orbit_coupling_included": true, "bare_ionisation_energy_eV": 6.23, "bare_electron_affinity_eV": 3.57}, "film": {"formula": "HfO2", "space_group": "P2_1/c", "lattice_lengths_A": [5.093, 5.17, 5.267], "face": "(111)", "cells_in_the_ending": 1, "outer_planes_before_relaxing": "O₂, O₂ at 0.6 Å, Hf₃ at 1.1 Å, Hf at 1.3 Å", "on_the_relaxed_bare_face": "each element's outermost atom lies at a depth of 0.0 Å for O and 0.9 Å for Hf", "note": "The lattice lengths are the unstrained crystal's, and the bare levels the strained film's.", "hse06_gap_eV": 5.67, "r2scan_rvv10_gap_without_spin_orbit_coupling_eV": 4.57, "spin_orbit_coupling_included": true, "bare_ionisation_energy_eV": 8.04, "bare_electron_affinity_eV": 2.37}, "fit": "1 cell of HfO₂(111) on 2 of YCuS₂(100), with [01-1] along [011], in 49.0 Å² and 132 atoms; the film is strained by +1.5% and −0.9% in the plane and −0.1% along its normal", "values": {"valence_offset_eV": -2.52, "conduction_offset_eV": 0.5, "work_of_separation_J_per_m2": 1.05, "shortest_distance_across_A": 2.25, "interface_dipole_eV": -0.7, "alignment": "straddling (type I), with the lower conduction edge in YCuS₂ and the higher valence edge in YCuS₂"}, "standard_errors": {}, "definitions": {"valence_offset_eV": "The film's valence edge less the substrate's.", "conduction_offset_eV": "The film's conduction edge less the substrate's.", "work_of_separation_J_per_m2": "The energy to part the interface into two relaxed slabs, with the film still strained.", "shortest_distance_across_A": "The shortest distance between an atom of the substrate and one of the film.", "interface_dipole_eV": "How far joining raises the film's levels against the substrate's, from where a common vacuum level puts them."}, "search": ["the learned potential PET-MAD, with D3's dispersion, relaxed 32 placings, and has a work of separation of 1.13 J/m² for this one", "YCuS₂ ends, before relaxing and in one cell of its face, in S, Y at 0.9 Å, CuS at 2.2 Å", "HfO₂ ends, before relaxing and in one cell of its face, in O₂, O₂ at 0.6 Å, Hf₃ at 1.1 Å, Hf at 1.3 Å"], "other_endings": [], "bonding": "shortest distance across 2.25 Å (O–Y, the film's atom first); contacts within 1.17 times their covalent radii and 0.7 Å of both atoms' shortest: O–Y 4.1 per nm² at 2.25–2.28 Å, Hf–S 4.1 per nm² at 2.57–2.59 Å", "structure": {"cell_A": [[3.93, 6.229, 0.0], [-3.93, 6.229, 0.0], [0.0, 0.0, 53.76]], "symbols": "S Y Cu S S Cu Y S S Y Cu S S Cu Y S S Y Cu S S Cu Y S S Y Cu S S Cu Y S S Y Cu S S Cu Y S S Y Cu S S Cu Y S O O O O Hf Hf Hf Hf O O O O O O O O Hf Hf Hf Hf O O O O O O O O Hf Hf Hf Hf O O O O O O O O Hf Hf Hf Hf O O O O O O O O Hf Hf Hf Hf O O O O O O O O Hf Hf Hf Hf O O O O O O O O Hf Hf Hf Hf O O O O", "substrate_atoms": 48, "positions_from_the_learned_potential_A": [[2.95, 4.71, 7.3], [-2.94, 6.04, 8.36], [-0.97, 10.09, 9.4], [-0.98, 7.74, 9.51], [0.98, 4.64, 10.62], [0.98, 2.31, 10.63], [2.95, 6.21, 11.84], [-2.95, 7.72, 12.77], [-0.98, 10.84, 14.0], [0.98, 3.09, 14.94], [2.95, 5.46, 16.12], [-0.98, 7.8, 16.22], [0.98, 4.66, 17.25], [-2.95, 7.0, 17.36], [-0.98, 9.37, 18.53], [0.98, 1.62, 19.47], [2.95, 4.74, 20.7], [-2.94, 6.26, 21.66], [-0.94, 10.08, 22.79], [-0.96, 7.72, 22.87], [1.01, 4.76, 23.98], [1.0, 2.48, 23.69], [3.01, 6.41, 25.27], [-2.73, 7.9, 25.78], [-0.98, 4.71, 7.3], [0.99, 6.04, 8.36], [-0.97, 3.86, 9.4], [2.95, 7.74, 9.51], [0.98, 10.87, 10.62], [0.98, 8.54, 10.63], [-0.98, 6.21, 11.84], [0.98, 7.72, 12.77], [-0.98, 4.61, 14.0], [0.98, 9.32, 14.94], [-0.98, 5.46, 16.12], [-0.98, 1.57, 16.22], [0.98, 10.89, 17.25], [0.98, 7.0, 17.36], [-0.98, 3.14, 18.53], [0.98, 7.85, 19.47], [-0.98, 4.74, 20.7], [0.98, 6.26, 21.66], [-1.03, 3.94, 22.84], [2.93, 7.81, 22.88], [0.92, 10.9, 23.99], [0.98, 8.57, 24.0], [-1.06, 5.94, 25.44], [0.83, 7.66, 26.08], [0.12, 1.06, 46.46], [-0.87, 3.88, 46.18], [-0.18, 10.57, 46.13], [1.0, 7.11, 45.94], [2.82, 6.07, 45.51], [1.23, 9.37, 45.45], [0.6, 2.57, 45.26], [-0.55, 5.81, 45.18], [1.2, 4.64, 44.85], [-1.68, 7.54, 44.8], [-1.05, 1.87, 44.33], [-2.06, 4.75, 44.2], [0.27, 9.09, 43.68], [3.19, 5.69, 43.48], [0.0, 6.25, 43.25], [1.01, 2.8, 43.07], [-1.12, 7.95, 42.75], [1.4, 4.86, 42.63], [0.88, 10.71, 42.46], [-0.58, 1.42, 42.35], [-2.68, 6.55, 42.02], [-1.7, 3.07, 41.83], [-0.95, 9.92, 41.62], [2.05, 6.47, 41.36], [0.27, 4.74, 40.92], [-0.65, 7.54, 40.66], [0.13, 1.95, 40.43], [-2.85, 4.68, 40.25], [-1.03, 3.57, 39.89], [-2.46, 6.74, 39.81], [0.94, 6.33, 39.65], [-0.49, 9.5, 39.57], [1.34, 8.39, 39.2], [2.28, 4.89, 39.03], [-0.87, 5.53, 38.8], [-1.78, 8.32, 38.53], [-3.59, 6.58, 38.11], [-0.57, 3.15, 37.85], [0.21, 10.02, 37.62], [1.16, 6.52, 37.45], [2.98, 5.41, 37.08], [1.55, 8.58, 37.0], [1.02, 1.94, 36.84], [-0.41, 5.11, 36.76], [1.42, 4.0, 36.39], [-1.57, 6.73, 36.22], [3.14, 7.37, 35.99], [-1.7, 3.94, 35.73], [0.42, 8.43, 35.31], [-0.49, 11.22, 35.04], [0.29, 5.63, 34.81], [1.24, 2.13, 34.64], [-0.87, 7.25, 34.28], [1.63, 4.19, 34.19], [1.1, 10.01, 34.03], [-0.33, 0.72, 33.95], [-2.43, 5.84, 33.59], [2.44, 8.57, 33.41], [-0.71, 9.21, 33.19], [2.31, 5.78, 32.92], [0.51, 4.04, 32.49], [-0.42, 6.83, 32.21], [0.37, 1.23, 31.99], [1.3, 10.2, 31.81], [-0.8, 2.84, 31.48], [-2.24, 6.04, 31.37], [1.17, 5.67, 31.24], [-0.25, 8.78, 31.14], [1.55, 7.73, 30.78], [2.55, 4.24, 30.64], [-0.62, 4.78, 30.4], [-1.54, 7.62, 30.06], [-3.27, 5.84, 29.64], [-0.33, 2.33, 29.42], [0.39, 9.26, 29.07], [1.36, 5.9, 29.02], [-0.81, 10.91, 28.73], [1.83, 7.99, 28.44], [-2.63, 7.37, 28.33], [-0.14, 4.34, 28.46], [1.64, 3.42, 28.03], [-1.23, 5.98, 27.65], [3.4, 6.36, 27.49], [-1.34, 3.29, 27.31]], "relaxed_positions_A": [[2.95, 4.71, 7.3], [-2.94, 6.04, 8.36], [-0.97, 10.09, 9.4], [-0.98, 7.74, 9.51], [0.98, 4.64, 10.62], [0.98, 2.31, 10.63], [2.95, 6.21, 11.84], [-2.95, 7.72, 12.77], [-0.98, 10.84, 14.0], [0.98, 3.09, 14.94], [2.95, 5.46, 16.12], [-0.98, 7.8, 16.22], [0.98, 4.66, 17.25], [-2.95, 7.0, 17.36], [-0.98, 9.37, 18.53], [0.98, 1.62, 19.47], [2.95, 4.74, 20.7], [-2.94, 6.26, 21.64], [-0.93, 10.07, 22.78], [-0.96, 7.73, 22.89], [1.01, 4.78, 24.0], [1.0, 2.51, 23.64], [3.01, 6.44, 25.25], [-2.76, 7.96, 25.79], [-0.98, 4.71, 7.3], [0.99, 6.04, 8.36], [-0.97, 3.86, 9.4], [2.95, 7.74, 9.51], [0.98, 10.87, 10.62], [0.98, 8.54, 10.63], [-0.98, 6.21, 11.84], [0.98, 7.72, 12.77], [-0.98, 4.61, 14.0], [0.98, 9.32, 14.94], [-0.98, 5.46, 16.12], [-0.98, 1.57, 16.22], [0.98, 10.89, 17.25], [0.98, 7.0, 17.36], [-0.98, 3.14, 18.53], [0.98, 7.85, 19.47], [-0.98, 4.74, 20.7], [0.98, 6.26, 21.64], [-1.02, 3.94, 22.83], [2.93, 7.83, 22.86], [0.91, 10.92, 24.01], [0.98, 8.59, 23.96], [-1.07, 6.02, 25.4], [0.84, 7.7, 26.08], [0.13, 1.07, 46.45], [-0.86, 3.9, 46.17], [-0.17, 10.58, 46.12], [1.0, 7.12, 45.93], [2.83, 6.08, 45.5], [1.24, 9.38, 45.44], [0.6, 2.58, 45.25], [-0.54, 5.82, 45.17], [1.2, 4.65, 44.84], [-1.67, 7.56, 44.79], [-1.05, 1.89, 44.32], [-2.06, 4.76, 44.19], [0.27, 9.1, 43.67], [3.19, 5.71, 43.47], [0.01, 6.26, 43.24], [1.01, 2.81, 43.06], [-1.11, 7.96, 42.74], [1.41, 4.87, 42.62], [0.88, 10.72, 42.45], [-0.57, 1.43, 42.34], [-2.67, 6.56, 42.01], [-1.7, 3.08, 41.82], [-0.95, 9.93, 41.61], [2.05, 6.49, 41.35], [0.27, 4.76, 40.91], [-0.65, 7.55, 40.65], [0.14, 1.96, 40.42], [-2.85, 4.69, 40.24], [-1.02, 3.58, 39.88], [-2.45, 6.75, 39.8], [0.95, 6.34, 39.64], [-0.48, 9.51, 39.56], [1.34, 8.4, 39.19], [2.28, 4.9, 39.02], [-0.86, 5.55, 38.79], [-1.78, 8.34, 38.52], [-3.58, 6.6, 38.1], [-0.57, 3.16, 37.84], [0.22, 10.03, 37.61], [1.16, 6.53, 37.44], [2.99, 5.42, 37.07], [1.56, 8.59, 36.99], [1.03, 1.95, 36.83], [-0.4, 5.12, 36.75], [1.42, 4.01, 36.38], [-1.57, 6.74, 36.21], [3.15, 7.39, 35.98], [-1.7, 3.95, 35.72], [0.43, 8.44, 35.3], [-0.49, 11.23, 35.03], [0.3, 5.64, 34.8], [1.24, 2.14, 34.63], [-0.86, 7.26, 34.27], [1.64, 4.21, 34.18], [1.1, 10.02, 34.02], [-0.32, 0.74, 33.94], [-2.43, 5.85, 33.58], [2.44, 8.58, 33.4], [-0.7, 9.23, 33.17], [2.31, 5.79, 32.91], [0.5, 4.06, 32.49], [-0.42, 6.85, 32.21], [0.39, 1.26, 31.99], [1.31, 10.23, 31.81], [-0.79, 2.85, 31.46], [-2.23, 6.06, 31.36], [1.17, 5.69, 31.23], [-0.24, 8.79, 31.12], [1.56, 7.74, 30.79], [2.56, 4.26, 30.65], [-0.62, 4.79, 30.39], [-1.52, 7.62, 30.05], [-3.28, 5.86, 29.65], [-0.32, 2.36, 29.42], [0.41, 9.29, 29.08], [1.36, 5.92, 29.04], [-0.81, 10.94, 28.73], [1.84, 8.02, 28.42], [-2.62, 7.39, 28.31], [-0.14, 4.37, 28.44], [1.65, 3.43, 28.05], [-1.24, 6.01, 27.64], [3.39, 6.38, 27.5], [-1.33, 3.31, 27.32]], "largest_force_eV_per_A": 0.01}, "run_times": ["structure search with the learned potential PET-MAD and D3 (132 atoms): 307 s on 16 vCPUs (AMD EPYC).", "r²SCAN+rVV10 potentials and edges of a bulk crystal in our DFT code, 2 runs (12 to 16 atoms): 5 to 13 s each on 16 vCPUs (AMD EPYC).", "HSE06 band edges of a bulk crystal in our DFT code, 2 runs (12 to 16 atoms): 9 to 10 s each on 16 vCPUs (AMD EPYC).", "r²SCAN+rVV10 relaxation of a slab in our DFT code, 3 runs (48 to 132 atoms): 75 to 1,036 s each on 16 vCPUs (AMD EPYC).", "r²SCAN+rVV10 single point of a slab in our DFT code, 3 runs (48 to 132 atoms): 36 to 220 s each on 16 vCPUs (AMD EPYC)."]}